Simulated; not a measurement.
{"material": "P2₁/m HfS₃(001) on Fm-3m RbBr(100)", "family": "junctions of semiconductors and insulators", "design": {"substrate": "RbBr", "film": "HfS3", "fit": 1}, "method": "One abrupt interface between two stoichiometric slabs in vacuum, at 0 K, with the film strained to the substrate. Indices are on the axes of each space group's standard setting. Each crystal was relaxed beforehand in r²SCAN+rVV10 in VASP. The learned potential PET-MAD ranked its faces and endings, and with D3 chose the arrangement, and but for magnetic metals and some other magnets set the film's thinning and inner displacements and each slab's far face, which DFT holds as they are. r²SCAN+rVV10 in our DFT code (PAW, 480 eV, dipole correction) relaxed up to 6 Å on each side of the interface, and the same atoms of each slab alone, for up to three pairs of endings. The values are those of the pair with the highest work of separation less the cost of its two cuts, which is the potential's less what the bare slabs gain in DFT. Band edges are those of the unstrained bulk crystals in HSE06, plus any spin–orbit shift from r²SCAN in VASP, lined up by the atoms' potentials in each slab's middle, and followed to the interface along any field there.", "check_against_measurements": {"summary": "The valence offsets were compared with published measurements on 103 pairs, whatever face was measured, and the conduction offsets on 40, many of them derived from measured gaps. They were 0.91 and 0.93 eV off (root mean square). Half of the valence offsets were within 0.38 eV, but 19 missed by over 1 eV, and the worst by 3.9 eV. Sorted afterwards, those with a face that is said to be made neutral by a partly filled plane, or with a warning of a field, did no better than predicting no change, and those with a gap of over 6 eV were about 1.2 eV off. The work and the dipole are unchecked. About a fifth of the library was added after this comparison: most of its magnets, ordered alloys and semimetals, every crystal of over 24 atoms, and those with Pr, Nd or a noble gas.", "properties": {"valence offset": {"bar": "missed, with a mean error in a change of 0.92 eV, against a bar of 0.35 and 1.76 for predicting no change", "least_change_taken_as_resolved": "0.95 eV"}, "conduction offset": {"bar": "missed, with a mean error in a change of 0.70 eV, against a bar of 0.35 and 1.42 for predicting no change", "least_change_taken_as_resolved": "0.95 eV"}}}, "known_limit": "Our DFT code often warns that a k-mesh, which is shifted off Γ, lacks the crystal's symmetry. For 107 bulk crystals with that warning, the HSE06 gaps were within 0.1 eV of VASP's. Its effect on the slabs is untested.", "warnings": ["Nothing tests how far the two crystals would react in time, or whether this interface could be grown. Other faces, endings or oxygen contents can give very different values."], "substrate": {"formula": "RbBr", "space_group": "Fm-3m", "lattice_lengths_A": [6.857, 6.857, 6.857], "face": "(100)", "cells_in_the_ending": 1, "outer_planes_before_relaxing": "RbBr, RbBr at 3.4 Å", "on_the_relaxed_bare_face": "each element's outermost atom lies at a depth of 0.0 Å for Br and 0.0 Å for Rb", "hse06_gap_eV": 5.36, "r2scan_rvv10_gap_without_spin_orbit_coupling_eV": 4.85, "spin_orbit_coupling_included": true, "bare_ionisation_energy_eV": 6.38, "bare_electron_affinity_eV": 1.02}, "film": {"formula": "HfS3", "space_group": "P2_1/m", "lattice_lengths_A": [5.096, 3.591, 8.996], "face": "(001)", "cells_in_the_ending": 1, "outer_planes_before_relaxing": "S₂, Hf at 1.6 Å, S at 2.5 Å", "on_the_relaxed_bare_face": "each element's outermost atom lies at a depth of 0.0 Å for S and 1.6 Å for Hf", "note": "The lattice lengths are the unstrained crystal's, and the bare levels the strained film's.", "hse06_gap_eV": 1.94, "r2scan_rvv10_gap_without_spin_orbit_coupling_eV": 1.41, "spin_orbit_coupling_included": true, "bare_ionisation_energy_eV": 6.41, "bare_electron_affinity_eV": 4.48}, "fit": "4 cells of HfS₃(001) on 3 of RbBr(100), with [010] along [001], in 70.5 Å² and 132 atoms; the film is strained by +0.9% and −4.5% in the plane and +1.8% along its normal", "values": {"valence_offset_eV": 0.07, "conduction_offset_eV": -3.36, "work_of_separation_J_per_m2": 0.24, "shortest_distance_across_A": 3.68, "interface_dipole_eV": 0.1, "alignment": "between types I and II, as the two valence edges are nearly level"}, "standard_errors": {}, "definitions": {"valence_offset_eV": "The film's valence edge less the substrate's.", "conduction_offset_eV": "The film's conduction edge less the substrate's.", "work_of_separation_J_per_m2": "The energy to part the interface into two relaxed slabs, with the film still strained.", "shortest_distance_across_A": "The shortest distance between an atom of the substrate and one of the film.", "interface_dipole_eV": "How far joining raises the film's levels against the substrate's, from where a common vacuum level puts them."}, "search": ["the learned potential PET-MAD, with D3's dispersion, relaxed 32 placings, and has a work of separation of 0.31 J/m² for this one", "RbBr ends, before relaxing and in one cell of its face, in RbBr, RbBr at 3.4 Å", "HfS₃ ends, before relaxing and in one cell of its face, in S₂, Hf at 1.6 Å, S at 2.5 Å"], "other_endings": [], "bonding": "shortest distance across 3.68 Å (S–Rb, the film's atom first); contacts within 1.17 times their covalent radii and 0.7 Å of both atoms' shortest: S–Rb 5.7 per nm² at 3.68–3.70 Å", "structure": {"cell_A": [[4.848, 4.848, 0.0], [-9.697, 4.848, 0.0], [0.0, 0.0, 57.6]], "symbols": "Rb Br Rb Br Rb Br Rb Br Rb Br Rb Br Rb Br Rb Br Rb Br Rb Br Rb Br Rb Br Rb Br Rb Br Rb Br Rb Br Rb Br Rb Br S S Hf S S Hf S S S S Hf S S Hf S S S S Hf S S Hf S S S S Hf S S Hf S S S S Hf S S Hf S S S S Hf S S Hf S S S S Hf S S Hf S S S S Hf S S Hf S S S S Hf S S Hf S S S S Hf S S Hf S S S S Hf S S Hf S S S S Hf S S Hf S S", "substrate_atoms": 36, "positions_from_the_learned_potential_A": [[-2.42, 7.27, 6.56], [-4.85, 4.85, 6.56], [-4.84, 4.86, 9.98], [-2.43, 7.27, 9.98], [-2.42, 7.27, 13.42], [-4.85, 4.85, 13.42], [-4.85, 4.85, 16.84], [-2.42, 7.27, 16.84], [-2.41, 7.22, 20.29], [-4.85, 4.81, 20.25], [-4.84, 4.78, 23.74], [-2.42, 7.21, 23.61], [2.42, 2.42, 6.56], [4.85, 4.85, 6.56], [-9.69, 4.86, 9.98], [2.42, 2.42, 9.98], [2.42, 2.42, 13.42], [0.0, 0.0, 13.42], [0.0, 0.0, 16.84], [-7.27, 7.27, 16.84], [-7.27, 7.24, 20.29], [-4.84, 9.66, 20.25], [-4.84, 9.64, 23.75], [-7.26, 7.21, 23.61], [-2.42, 2.42, 6.56], [-0.0, 4.85, 6.56], [0.01, 4.86, 9.98], [-2.43, 2.42, 9.98], [-2.42, 2.42, 13.42], [0.0, 4.85, 13.42], [0.0, 4.85, 16.84], [-2.42, 2.42, 16.84], [-2.42, 2.38, 20.31], [0.0, 4.81, 20.27], [0.01, 4.78, 23.88], [-2.42, 2.36, 23.65], [1.29, 3.47, 51.03], [-0.87, 5.64, 51.04], [-2.82, 5.16, 49.43], [-1.0, 3.34, 48.57], [-1.61, 6.37, 47.55], [0.21, 4.55, 46.68], [-1.73, 4.08, 45.09], [-0.27, 2.6, 45.08], [-1.5, 6.28, 41.97], [-0.03, 4.79, 41.97], [-1.97, 4.32, 40.37], [-0.16, 2.5, 39.49], [-0.76, 5.53, 38.48], [1.05, 3.71, 37.6], [-0.89, 3.24, 36.01], [-3.07, 5.4, 35.99], [-0.65, 5.43, 32.89], [0.81, 3.95, 32.89], [-1.13, 3.48, 31.29], [-2.95, 5.3, 30.42], [0.08, 4.69, 29.4], [-1.74, 6.51, 28.54], [-0.05, 2.4, 26.92], [-2.22, 4.58, 26.93], [-4.77, 4.68, 51.03], [-6.93, 6.85, 51.04], [0.82, 1.52, 49.43], [-7.06, 4.55, 48.57], [2.03, 2.73, 47.55], [-5.85, 5.76, 46.68], [-7.79, 5.29, 45.09], [-6.33, 3.81, 45.08], [2.14, 2.64, 41.97], [-6.09, 6.01, 41.97], [-8.04, 5.53, 40.37], [-6.22, 3.71, 39.49], [-6.82, 6.74, 38.48], [-5.01, 4.92, 37.6], [-6.95, 4.45, 36.01], [0.57, 1.76, 35.99], [-6.71, 6.65, 32.89], [-5.25, 5.17, 32.89], [-7.19, 4.69, 31.29], [0.69, 1.66, 30.42], [-5.98, 5.9, 29.4], [1.9, 2.87, 28.53], [-6.12, 3.62, 26.95], [-8.27, 5.77, 26.94], [-1.13, 1.05, 51.03], [-3.3, 3.21, 51.04], [-5.24, 2.73, 49.43], [1.43, 5.76, 48.57], [-4.03, 3.94, 47.55], [-2.21, 2.13, 46.68], [0.69, 6.51, 45.09], [2.15, 5.02, 45.08], [-3.92, 3.85, 41.97], [-2.46, 2.37, 41.97], [0.45, 6.74, 40.37], [2.27, 4.92, 39.49], [-3.19, 3.11, 38.48], [-1.37, 1.29, 37.6], [1.53, 5.66, 36.01], [-5.49, 2.97, 35.99], [-3.08, 3.01, 32.89], [-1.61, 1.53, 32.89], [1.29, 5.9, 31.29], [-5.37, 2.87, 30.42], [-2.35, 2.26, 29.4], [-4.16, 4.08, 28.55], [2.37, 4.82, 26.92], [0.2, 7.0, 26.93], [-2.34, 7.11, 51.03], [-4.51, 9.27, 51.04], [3.24, 3.94, 49.43], [-4.64, 6.97, 48.57], [-0.39, 0.31, 47.55], [-3.42, 8.19, 46.68], [-5.37, 7.72, 45.09], [-3.91, 6.24, 45.08], [-0.28, 0.22, 41.97], [-3.67, 8.43, 41.97], [-5.61, 7.95, 40.37], [-3.79, 6.13, 39.49], [-4.4, 9.17, 38.48], [-2.58, 7.35, 37.6], [-4.53, 6.88, 36.01], [2.99, 4.18, 35.99], [-4.29, 9.07, 32.89], [-2.83, 7.59, 32.89], [-4.77, 7.11, 31.29], [3.11, 4.08, 30.42], [-3.56, 8.33, 29.4], [-0.53, 0.46, 28.54], [-3.7, 6.04, 26.95], [-5.84, 8.2, 26.94]], "relaxed_positions_A": [[-2.42, 7.27, 6.56], [-4.85, 4.85, 6.56], [-4.84, 4.86, 9.98], [-2.43, 7.27, 9.98], [-2.42, 7.27, 13.42], [-4.85, 4.85, 13.42], [-4.85, 4.85, 16.84], [-2.42, 7.27, 16.84], [-2.42, 7.23, 20.27], [-4.85, 4.82, 20.27], [-4.85, 4.79, 23.67], [-2.42, 7.21, 23.66], [2.42, 2.42, 6.56], [4.85, 4.85, 6.56], [-9.69, 4.86, 9.98], [2.42, 2.42, 9.98], [2.42, 2.42, 13.42], [0.0, 0.0, 13.42], [0.0, 0.0, 16.84], [-7.27, 7.27, 16.84], [-7.27, 7.24, 20.26], [-4.84, 9.66, 20.28], [-4.85, 9.64, 23.68], [-7.28, 7.22, 23.66], [-2.42, 2.42, 6.56], [-0.0, 4.85, 6.56], [0.01, 4.86, 9.98], [-2.43, 2.42, 9.98], [-2.42, 2.42, 13.42], [0.0, 4.85, 13.42], [0.0, 4.85, 16.84], [-2.42, 2.42, 16.84], [-2.42, 2.39, 20.29], [0.0, 4.81, 20.31], [0.0, 4.79, 23.76], [-2.42, 2.37, 23.69], [1.29, 3.48, 51.03], [-0.87, 5.64, 51.04], [-2.82, 5.16, 49.43], [-1.0, 3.34, 48.56], [-1.61, 6.37, 47.55], [0.21, 4.56, 46.68], [-1.73, 4.09, 45.08], [-0.27, 2.61, 45.07], [-1.5, 6.28, 41.96], [-0.03, 4.8, 41.97], [-1.97, 4.32, 40.37], [-0.16, 2.5, 39.49], [-0.76, 5.53, 38.47], [1.05, 3.71, 37.6], [-0.89, 3.25, 36.0], [-3.07, 5.4, 35.99], [-0.65, 5.44, 32.88], [0.81, 3.96, 32.89], [-1.13, 3.48, 31.28], [-2.95, 5.3, 30.41], [0.08, 4.69, 29.39], [-1.74, 6.52, 28.52], [-0.04, 2.4, 26.9], [-2.22, 4.58, 26.91], [-4.77, 4.69, 51.03], [-6.93, 6.85, 51.04], [0.82, 1.53, 49.43], [-7.06, 4.55, 48.56], [2.03, 2.74, 47.55], [-5.85, 5.77, 46.68], [-7.79, 5.3, 45.08], [-6.33, 3.82, 45.07], [2.14, 2.64, 41.96], [-6.09, 6.01, 41.97], [-8.04, 5.53, 40.37], [-6.22, 3.71, 39.49], [-6.82, 6.75, 38.47], [-5.01, 4.93, 37.6], [-6.95, 4.46, 36.0], [0.57, 1.76, 35.99], [-6.71, 6.65, 32.88], [-5.25, 5.17, 32.89], [-7.19, 4.69, 31.28], [0.68, 1.67, 30.41], [-5.98, 5.91, 29.39], [1.9, 2.87, 28.52], [-6.12, 3.62, 26.94], [-8.27, 5.77, 26.93], [-1.13, 1.05, 51.03], [-3.3, 3.22, 51.04], [-5.24, 2.74, 49.43], [1.43, 5.77, 48.56], [-4.03, 3.95, 47.55], [-2.21, 2.13, 46.68], [0.69, 6.51, 45.08], [2.15, 5.03, 45.07], [-3.92, 3.86, 41.96], [-2.46, 2.38, 41.97], [0.45, 6.75, 40.37], [2.27, 4.93, 39.49], [-3.19, 3.11, 38.47], [-1.37, 1.29, 37.6], [1.53, 5.67, 36.0], [-5.49, 2.98, 35.99], [-3.08, 3.02, 32.88], [-1.61, 1.53, 32.89], [1.29, 5.91, 31.28], [-5.37, 2.88, 30.41], [-2.35, 2.27, 29.39], [-4.16, 4.08, 28.52], [2.37, 4.82, 26.9], [0.2, 6.99, 26.91], [-2.34, 7.11, 51.03], [-4.51, 9.28, 51.04], [3.24, 3.95, 49.43], [-4.64, 6.98, 48.56], [-0.39, 0.31, 47.55], [-3.42, 8.19, 46.68], [-5.37, 7.72, 45.08], [-3.91, 6.24, 45.07], [-0.28, 0.22, 41.96], [-3.67, 8.44, 41.97], [-5.61, 7.96, 40.37], [-3.79, 6.14, 39.49], [-4.4, 9.17, 38.47], [-2.58, 7.35, 37.6], [-4.53, 6.88, 36.0], [2.99, 4.19, 35.99], [-4.29, 9.08, 32.88], [-2.83, 7.59, 32.89], [-4.77, 7.12, 31.28], [3.11, 4.09, 30.41], [-3.56, 8.33, 29.39], [-0.53, 0.46, 28.52], [-3.7, 6.04, 26.94], [-5.84, 8.2, 26.93]], "largest_force_eV_per_A": 0.013}, "run_times": ["structure search with the learned potential PET-MAD and D3 (132 atoms): 116 s on 16 vCPUs (Intel Xeon).", "r²SCAN+rVV10 potentials and edges of a bulk crystal in our DFT code, 2 runs (2 to 8 atoms): 4 to 7 s each on 16 vCPUs (AMD EPYC, Intel Xeon).", "HSE06 band edges of a bulk crystal in our DFT code, 2 runs (2 to 8 atoms): 5 to 13 s each on 16 vCPUs (AMD EPYC, Intel Xeon).", "r²SCAN+rVV10 relaxation of a slab in our DFT code, 3 runs (36 to 132 atoms): 33 to 373 s each on 16 vCPUs (AMD EPYC, Intel Xeon).", "r²SCAN+rVV10 single point of a slab in our DFT code, 3 runs (36 to 132 atoms): 24 to 109 s each on 16 vCPUs (AMD EPYC, Intel Xeon)."]}